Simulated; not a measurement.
{"material": "Imma MgB₇(010) on Fm-3m AgBr(100)", "family": "junctions of semiconductors and insulators", "design": {"substrate": "AgBr", "film": "MgB7", "fit": 1}, "method": "One abrupt interface between two stoichiometric slabs in vacuum, at 0 K, with the film strained to the substrate. Indices are on the axes of each space group's standard setting. Each crystal was relaxed beforehand in r²SCAN+rVV10 in VASP. The learned potential PET-MAD ranked its faces and endings, and with D3 chose the arrangement, and but for magnetic metals and some other magnets set the film's thinning and inner displacements and each slab's far face, which DFT holds as they are. r²SCAN+rVV10 in our DFT code (PAW, 480 eV, dipole correction) relaxed up to 6 Å on each side of the interface, and the same atoms of each slab alone, for up to three pairs of endings. The values are those of the pair with the highest work of separation less the cost of its two cuts, which is the potential's less what the bare slabs gain in DFT. Band edges are those of the unstrained bulk crystals in HSE06, plus any spin–orbit shift from r²SCAN in VASP, lined up by the atoms' potentials in each slab's middle, and followed to the interface along any field there.", "check_against_measurements": {"summary": "The valence offsets were compared with published measurements on 103 pairs, whatever face was measured, and the conduction offsets on 40, many of them derived from measured gaps. They were 0.91 and 0.93 eV off (root mean square). Half of the valence offsets were within 0.38 eV, but 19 missed by over 1 eV, and the worst by 3.9 eV. Sorted afterwards, those with a face that is said to be made neutral by a partly filled plane, or with a warning of a field, did no better than predicting no change, and those with a gap of over 6 eV were about 1.2 eV off. The work and the dipole are unchecked. About a fifth of the library was added after this comparison: most of its magnets, ordered alloys and semimetals, every crystal of over 24 atoms, and those with Pr, Nd or a noble gas.", "properties": {"valence offset": {"bar": "missed, with a mean error in a change of 0.92 eV, against a bar of 0.35 and 1.76 for predicting no change", "least_change_taken_as_resolved": "0.95 eV"}, "conduction offset": {"bar": "missed, with a mean error in a change of 0.70 eV, against a bar of 0.35 and 1.42 for predicting no change", "least_change_taken_as_resolved": "0.95 eV"}}}, "known_limit": "Our DFT code often warns that a k-mesh, which is shifted off Γ, lacks the crystal's symmetry. For 107 bulk crystals with that warning, the HSE06 gaps were within 0.1 eV of VASP's. Its effect on the slabs is untested.", "warnings": ["Only those faces of MgB₇ that have small cells were tried, so it may have one of lower energy.", "Nothing tests how far the two crystals would react in time, or whether this interface could be grown. Other faces, endings or oxygen contents can give very different values."], "caution": "Some of these results are doubtful; see the notes after them.", "substrate": {"formula": "AgBr", "space_group": "Fm-3m", "lattice_lengths_A": [5.74, 5.74, 5.74], "face": "(100)", "cells_in_the_ending": 1, "outer_planes_before_relaxing": "AgBr, AgBr at 2.9 Å", "on_the_relaxed_bare_face": "each element's outermost atom lies at a depth of 0.0 Å for Br and 0.4 Å for Ag", "hse06_gap_eV": 1.94, "r2scan_rvv10_gap_without_spin_orbit_coupling_eV": 1.24, "spin_orbit_coupling_included": true, "bare_ionisation_energy_eV": 6.05, "bare_electron_affinity_eV": 4.11}, "film": {"formula": "MgB7", "space_group": "Imma", "lattice_lengths_A": [5.954, 10.416, 8.092], "face": "(010)", "cells_in_the_ending": 1, "outer_planes_before_relaxing": "Mg₂, B₄ at 1.0 Å, B₁₀ at 1.8 Å (the cut goes through a plane of Mg₄, and leaves it partly filled, with Mg₂)", "on_the_relaxed_bare_face": "each element's outermost atom lies at a depth of 0.0 Å for Mg and 1.5 Å for B", "note": "The lattice lengths are the unstrained crystal's, and the bare levels the strained film's.", "hse06_gap_eV": 2.15, "r2scan_rvv10_gap_without_spin_orbit_coupling_eV": 1.67, "spin_orbit_coupling_included": false, "bare_ionisation_energy_eV": 4.75, "bare_electron_affinity_eV": 2.6}, "fit": "2 cells of MgB₇(010) on 6 of AgBr(100), with [001] along [011], in 98.8 Å² and 352 atoms; the film is strained by +2.2% and +0.3% in the plane and −0.3% along its normal", "values": {"valence_offset_eV": 0.26, "conduction_offset_eV": 0.47, "work_of_separation_J_per_m2": 1.65, "shortest_distance_across_A": 2.09, "interface_dipole_eV": -1.04, "alignment": "staggered (type II), with the lower conduction edge in AgBr and the higher valence edge in MgB₇"}, "standard_errors": {"valence_offset_eV": 0.06, "conduction_offset_eV": 0.06, "interface_dipole_eV": 0.06}, "definitions": {"valence_offset_eV": "The film's valence edge less the substrate's.", "conduction_offset_eV": "The film's conduction edge less the substrate's.", "work_of_separation_J_per_m2": "The energy to part the interface into two relaxed slabs, with the film still strained.", "shortest_distance_across_A": "The shortest distance between an atom of the substrate and one of the film.", "interface_dipole_eV": "How far joining raises the film's levels against the substrate's, from where a common vacuum level puts them.", "standard_errors": "Rough allowances for tied endings, a field in a slab, charge in r²SCAN's bands or a semimetal's gap on the k-mesh. They aren't statistical, and leave out the method's own error."}, "search": ["the learned potential PET-MAD, with D3's dispersion, relaxed 32 placings, and has a work of separation of 1.84 J/m² for this one", "AgBr ends, before relaxing and in one cell of its face, in AgBr, AgBr at 2.9 Å", "MgB₇ ends, before relaxing and in one cell of its face, in Mg₂, B₄ at 1.0 Å, B₁₀ at 1.8 Å (the cut goes through a plane of Mg₄, and leaves it partly filled, with Mg₂)"], "other_endings": [], "bonding": "shortest distance across 2.09 Å (B–Br, the film's atom first); contacts within 1.17 times their covalent radii and 0.7 Å of both atoms' shortest: B–Br 2.0 per nm² at 2.09–2.36 Å, B–Ag 8.1 per nm² at 2.20–2.56 Å, Mg–Br 5.1 per nm² at 2.52–2.80 Å, Mg–Ag 6.1 per nm² at 2.74–2.91 Å", "structure": {"cell_A": [[8.117, 0.0, 0.0], [0.0, 12.176, 0.0], [0.0, 0.0, 57.6]], "symbols": "Ag Br Ag Br Ag Br Ag Br Ag Br Ag Br Ag Br Ag Br Ag Br Ag Br Ag Br Ag Br Ag Br Ag Br Ag Br Ag Br Ag Br Ag Br Ag Br Ag Br Ag Br Ag Br Ag Br Ag Br Ag Br Ag Br Ag Br Ag Br Ag Br Ag Br Ag Br Ag Br Ag Br Ag Br Ag Br Ag Br Ag Br Ag Br Ag Br Ag Br Ag Br Ag Br Ag Br Ag Br Ag Br Ag Br Ag Br Ag Br Mg Mg B B B B B B B B B B B B B B B B B B B B B B B B B B B B Mg Mg Mg Mg B B B B B B B B B B B B B B B B B B B B B B B B B B B B Mg Mg Mg Mg B B B B B B B B B B B B B B B B B B B B B B B B B B B B Mg Mg Mg Mg B B B B B B B B B B B B B B B B B B B B B B B B B B B B Mg Mg Mg Mg B B B B B B B B B B B B B B B B B B B B B B B B B B B B Mg Mg Mg Mg B B B B B B B B B B B B B B B B B B B B B B B B B B B B Mg Mg Mg Mg B B B B B B B B B B B B B B B B B B B B B B B B B B B B Mg Mg Mg Mg B B B B B B B B B B B B B B B B B B B B B B B B B B B B Mg Mg", "substrate_atoms": 96, "positions_from_the_learned_potential_A": [[2.03, 2.05, 7.52], [8.11, 0.02, 7.22], [0.01, 0.01, 10.08], [2.04, 2.04, 10.29], [2.03, 2.03, 13.11], [0.0, 0.0, 13.11], [0.0, 0.0, 15.98], [2.03, 2.03, 15.98], [2.03, 2.03, 18.85], [0.0, 0.0, 18.85], [0.0, 0.0, 21.72], [2.03, 2.03, 21.72], [1.82, 1.91, 24.64], [7.98, 12.08, 24.49], [0.8, 11.78, 28.75], [2.28, 1.65, 27.58], [2.03, 6.1, 7.52], [8.11, 4.08, 7.22], [0.01, 4.07, 10.08], [2.04, 6.1, 10.29], [2.03, 6.09, 13.11], [0.0, 4.06, 13.11], [0.0, 4.06, 15.98], [2.03, 6.09, 15.98], [2.03, 6.09, 18.85], [0.0, 4.06, 18.85], [0.0, 4.06, 21.72], [2.03, 6.09, 21.72], [1.79, 6.19, 24.64], [7.88, 3.83, 24.62], [1.04, 5.68, 28.7], [3.25, 7.57, 28.67], [2.03, 10.16, 7.52], [8.11, 8.13, 7.22], [0.01, 8.13, 10.08], [2.04, 10.16, 10.29], [2.03, 10.15, 13.11], [0.0, 8.12, 13.11], [0.0, 8.12, 15.98], [2.03, 10.15, 15.98], [2.03, 10.15, 18.85], [0.0, 8.12, 18.85], [0.0, 8.12, 21.72], [2.03, 10.15, 21.72], [1.44, 9.61, 24.25], [7.74, 7.67, 24.85], [7.22, 7.81, 28.39], [1.9, 10.17, 26.84], [6.09, 2.05, 7.52], [4.05, 0.02, 7.22], [4.06, 0.01, 10.08], [6.09, 2.04, 10.29], [6.09, 2.03, 13.11], [4.06, 0.0, 13.11], [4.06, 0.0, 15.98], [6.09, 2.03, 15.98], [6.09, 2.03, 18.85], [4.06, 0.0, 18.85], [4.06, 0.0, 21.72], [6.09, 2.03, 21.72], [5.91, 2.07, 24.61], [4.03, 0.24, 24.59], [4.21, 0.81, 29.29], [6.86, 1.74, 28.62], [6.09, 6.1, 7.52], [4.05, 4.08, 7.22], [4.06, 4.07, 10.08], [6.09, 6.1, 10.29], [6.09, 6.09, 13.11], [4.06, 4.06, 13.11], [4.06, 4.06, 15.98], [6.09, 6.09, 15.98], [6.09, 6.09, 18.85], [4.06, 4.06, 18.85], [4.06, 4.06, 21.72], [6.09, 6.09, 21.72], [5.64, 5.7, 24.48], [3.48, 4.3, 25.47], [3.77, 4.69, 28.31], [6.32, 5.37, 27.51], [6.09, 10.16, 7.52], [4.05, 8.13, 7.22], [4.06, 8.13, 10.08], [6.09, 10.16, 10.29], [6.09, 10.15, 13.11], [4.06, 8.12, 13.11], [4.06, 8.12, 15.98], [6.09, 10.15, 15.98], [6.09, 10.15, 18.85], [4.06, 8.12, 18.85], [4.06, 8.12, 21.72], [6.09, 10.15, 21.72], [5.81, 10.19, 24.52], [4.0, 8.1, 24.56], [4.03, 10.39, 28.43], [6.4, 10.2, 27.28], [1.56, 6.29, 50.38], [4.86, 1.65, 49.89], [3.91, 4.7, 49.38], [7.52, 1.63, 49.47], [0.6, 4.67, 49.02], [2.71, 1.67, 49.19], [2.3, 4.68, 48.73], [1.03, 1.68, 48.71], [3.34, 6.18, 48.61], [8.11, 3.13, 48.64], [3.33, 3.21, 48.63], [8.09, 6.25, 48.61], [5.04, 5.64, 48.43], [6.43, 2.61, 48.41], [5.04, 3.74, 48.44], [6.43, 6.78, 48.4], [2.35, 3.75, 47.13], [0.96, 6.79, 47.12], [2.36, 5.64, 47.12], [0.96, 2.6, 47.14], [4.05, 3.2, 46.97], [7.39, 6.24, 46.95], [4.05, 6.18, 46.96], [7.39, 3.14, 46.97], [5.12, 4.69, 46.92], [6.33, 1.65, 46.9], [6.83, 4.69, 46.27], [4.61, 1.65, 46.28], [3.49, 4.69, 46.07], [7.95, 1.65, 46.07], [5.71, 3.17, 45.21], [5.72, 6.21, 45.21], [0.75, 4.69, 45.2], [2.56, 1.63, 45.21], [7.93, 1.66, 44.34], [3.5, 4.68, 44.34], [4.61, 1.66, 44.09], [6.82, 4.68, 44.08], [6.31, 1.65, 43.47], [5.12, 4.69, 43.46], [7.38, 3.14, 43.42], [4.06, 6.18, 43.42], [7.37, 6.24, 43.42], [4.04, 3.2, 43.42], [0.95, 2.59, 43.27], [2.36, 5.63, 43.28], [0.95, 6.79, 43.28], [2.36, 3.75, 43.27], [6.42, 6.79, 41.94], [5.01, 3.75, 41.94], [6.42, 2.59, 41.94], [5.01, 5.64, 41.94], [8.1, 6.24, 41.8], [3.31, 3.2, 41.79], [8.11, 3.14, 41.79], [3.33, 6.18, 41.8], [1.06, 1.65, 41.75], [2.25, 4.69, 41.75], [2.76, 1.64, 41.13], [0.55, 4.7, 41.13], [7.56, 1.64, 40.88], [3.87, 4.7, 40.88], [1.66, 6.21, 40.01], [1.66, 3.17, 40.01], [4.81, 1.65, 40.01], [6.62, 4.67, 40.01], [3.87, 4.7, 39.14], [7.56, 1.63, 39.14], [0.55, 4.7, 38.89], [2.76, 1.64, 38.89], [2.25, 4.69, 38.27], [1.06, 1.65, 38.27], [3.33, 6.18, 38.22], [8.12, 3.13, 38.23], [3.31, 3.2, 38.23], [8.1, 6.24, 38.22], [5.01, 5.64, 38.08], [6.42, 2.59, 38.08], [5.01, 3.75, 38.08], [6.42, 6.79, 38.08], [2.36, 3.74, 36.75], [0.95, 6.79, 36.74], [2.36, 5.63, 36.75], [0.95, 2.59, 36.75], [4.04, 3.2, 36.6], [7.37, 6.24, 36.6], [4.06, 6.18, 36.6], [7.38, 3.14, 36.6], [5.12, 4.69, 36.56], [6.31, 1.65, 36.56], [6.82, 4.68, 35.94], [4.61, 1.65, 35.93], [3.5, 4.68, 35.68], [7.93, 1.66, 35.68], [5.71, 3.17, 34.82], [5.72, 6.21, 34.82], [0.75, 4.69, 34.81], [2.56, 1.63, 34.82], [7.93, 1.65, 33.95], [3.48, 4.68, 33.97], [4.6, 1.65, 33.76], [6.82, 4.69, 33.73], [6.3, 1.65, 33.12], [5.1, 4.69, 33.11], [7.37, 3.15, 33.05], [4.04, 6.18, 33.06], [7.37, 6.25, 33.04], [4.04, 3.19, 33.07], [0.94, 2.59, 32.87], [2.35, 5.64, 32.92], [0.95, 6.8, 32.89], [2.34, 3.74, 32.91], [6.4, 6.79, 31.57], [4.99, 3.74, 31.61], [6.37, 2.61, 31.63], [4.98, 5.64, 31.59], [8.11, 6.25, 31.4], [3.31, 3.21, 31.44], [8.08, 3.14, 31.39], [3.29, 6.16, 31.44], [0.99, 1.64, 31.29], [2.24, 4.7, 31.39], [2.69, 1.63, 31.02], [0.61, 4.71, 30.8], [7.43, 1.65, 30.62], [3.84, 4.67, 30.57], [1.83, 3.25, 29.53], [6.56, 4.76, 30.01], [1.56, 0.2, 50.38], [4.86, 7.74, 49.89], [3.91, 10.79, 49.38], [7.52, 7.71, 49.47], [0.6, 10.76, 49.02], [2.71, 7.76, 49.19], [2.3, 10.77, 48.73], [1.03, 7.76, 48.71], [3.34, 0.1, 48.61], [8.11, 9.22, 48.64], [3.33, 9.29, 48.63], [8.09, 0.16, 48.61], [5.04, 11.73, 48.43], [6.43, 8.7, 48.41], [5.04, 9.83, 48.44], [6.43, 0.69, 48.4], [2.35, 9.83, 47.13], [0.96, 0.7, 47.12], [2.36, 11.73, 47.12], [0.96, 8.68, 47.14], [4.05, 9.29, 46.97], [7.39, 0.15, 46.95], [4.05, 0.1, 46.96], [7.39, 9.23, 46.97], [5.12, 10.78, 46.92], [6.33, 7.74, 46.9], [6.83, 10.78, 46.27], [4.61, 7.74, 46.28], [3.49, 10.77, 46.07], [7.95, 7.74, 46.07], [5.71, 9.26, 45.21], [5.72, 0.13, 45.21], [0.75, 10.78, 45.2], [2.56, 7.72, 45.21], [7.93, 7.75, 44.34], [3.5, 10.77, 44.34], [4.61, 7.74, 44.09], [6.82, 10.77, 44.08], [6.31, 7.74, 43.47], [5.12, 10.78, 43.46], [7.38, 9.23, 43.42], [4.06, 0.09, 43.42], [7.37, 0.16, 43.42], [4.04, 9.28, 43.42], [0.95, 8.68, 43.27], [2.36, 11.72, 43.28], [0.95, 0.71, 43.28], [2.36, 9.83, 43.27], [6.42, 0.7, 41.94], [5.01, 9.84, 41.94], [6.42, 8.68, 41.94], [5.01, 11.72, 41.94], [8.1, 0.15, 41.8], [3.31, 9.29, 41.79], [8.11, 9.22, 41.79], [3.33, 0.1, 41.8], [1.06, 7.74, 41.75], [2.25, 10.78, 41.75], [2.76, 7.73, 41.13], [0.55, 10.79, 41.13], [7.56, 7.72, 40.88], [3.87, 10.79, 40.88], [1.66, 0.13, 40.01], [1.66, 9.26, 40.01], [4.81, 7.73, 40.01], [6.62, 10.76, 40.01], [3.87, 10.79, 39.14], [7.56, 7.72, 39.14], [0.55, 10.79, 38.89], [2.76, 7.73, 38.89], [2.25, 10.78, 38.27], [1.06, 7.74, 38.27], [3.33, 0.1, 38.22], [8.12, 9.22, 38.23], [3.31, 9.29, 38.23], [8.1, 0.15, 38.22], [5.01, 11.73, 38.08], [6.42, 8.67, 38.08], [5.01, 9.84, 38.08], [6.42, 0.7, 38.08], [2.36, 9.83, 36.75], [0.95, 0.71, 36.74], [2.36, 11.72, 36.75], [0.95, 8.68, 36.75], [4.04, 9.28, 36.6], [7.37, 0.16, 36.6], [4.06, 0.09, 36.6], [7.38, 9.23, 36.6], [5.12, 10.78, 36.56], [6.31, 7.74, 36.56], [6.82, 10.77, 35.94], [4.61, 7.74, 35.93], [3.5, 10.77, 35.68], [7.93, 7.75, 35.68], [5.71, 9.26, 34.82], [5.72, 0.13, 34.82], [0.75, 10.78, 34.81], [2.56, 7.72, 34.82], [7.93, 7.74, 33.95], [3.48, 10.77, 33.96], [4.6, 7.73, 33.74], [6.82, 10.78, 33.75], [6.3, 7.73, 33.08], [5.11, 10.77, 33.13], [7.38, 9.23, 33.05], [4.04, 0.1, 33.07], [7.37, 0.16, 33.06], [4.04, 9.28, 33.06], [0.96, 8.68, 32.89], [2.33, 11.72, 32.9], [0.93, 0.7, 32.87], [2.35, 9.83, 32.89], [6.38, 0.68, 31.64], [5.0, 9.83, 31.62], [6.4, 8.68, 31.59], [5.01, 11.73, 31.64], [8.08, 0.15, 31.4], [3.31, 9.29, 31.41], [8.1, 9.23, 31.43], [3.31, 0.07, 31.44], [1.04, 7.72, 31.33], [2.24, 10.78, 31.32], [2.75, 7.72, 30.88], [0.58, 10.81, 30.79], [7.56, 7.75, 30.55], [3.9, 10.78, 30.59], [1.37, 9.18, 29.39], [6.56, 10.56, 29.96]], "relaxed_positions_A": [[2.03, 2.05, 7.52], [8.11, 0.02, 7.22], [0.01, 0.01, 10.08], [2.04, 2.04, 10.29], [2.03, 2.03, 13.11], [0.0, 0.0, 13.11], [0.0, 0.0, 15.98], [2.03, 2.03, 15.98], [2.03, 2.03, 18.85], [0.0, 0.0, 18.85], [0.0, 0.0, 21.72], [2.03, 2.03, 21.72], [1.87, 1.97, 24.64], [8.05, 12.13, 24.48], [0.75, 11.76, 28.71], [2.31, 1.63, 27.63], [2.03, 6.1, 7.52], [8.11, 4.08, 7.22], [0.01, 4.07, 10.08], [2.04, 6.1, 10.29], [2.03, 6.09, 13.11], [0.0, 4.06, 13.11], [0.0, 4.06, 15.98], [2.03, 6.09, 15.98], [2.03, 6.09, 18.85], [0.0, 4.06, 18.85], [0.0, 4.06, 21.72], [2.03, 6.09, 21.72], [1.82, 6.14, 24.68], [7.88, 3.83, 24.59], [1.12, 5.78, 28.76], [3.34, 7.57, 28.61], [2.03, 10.16, 7.52], [8.11, 8.13, 7.22], [0.01, 8.13, 10.08], [2.04, 10.16, 10.29], [2.03, 10.15, 13.11], [0.0, 8.12, 13.11], [0.0, 8.12, 15.98], [2.03, 10.15, 15.98], [2.03, 10.15, 18.85], [0.0, 8.12, 18.85], [0.0, 8.12, 21.72], [2.03, 10.15, 21.72], [1.39, 9.66, 24.26], [7.78, 7.63, 24.78], [7.24, 7.8, 28.35], [1.87, 10.16, 26.86], [6.09, 2.05, 7.52], [4.05, 0.02, 7.22], [4.06, 0.01, 10.08], [6.09, 2.04, 10.29], [6.09, 2.03, 13.11], [4.06, 0.0, 13.11], [4.06, 0.0, 15.98], [6.09, 2.03, 15.98], [6.09, 2.03, 18.85], [4.06, 0.0, 18.85], [4.06, 0.0, 21.72], [6.09, 2.03, 21.72], [5.97, 2.02, 24.6], [4.05, 0.25, 24.6], [4.26, 0.74, 29.25], [6.88, 1.73, 28.6], [6.09, 6.1, 7.52], [4.05, 4.08, 7.22], [4.06, 4.07, 10.08], [6.09, 6.1, 10.29], [6.09, 6.09, 13.11], [4.06, 4.06, 13.11], [4.06, 4.06, 15.98], [6.09, 6.09, 15.98], [6.09, 6.09, 18.85], [4.06, 4.06, 18.85], [4.06, 4.06, 21.72], [6.09, 6.09, 21.72], [5.65, 5.73, 24.48], [3.53, 4.26, 25.45], [3.76, 4.66, 28.29], [6.32, 5.31, 27.51], [6.09, 10.16, 7.52], [4.05, 8.13, 7.22], [4.06, 8.13, 10.08], [6.09, 10.16, 10.29], [6.09, 10.15, 13.11], [4.06, 8.12, 13.11], [4.06, 8.12, 15.98], [6.09, 10.15, 15.98], [6.09, 10.15, 18.85], [4.06, 8.12, 18.85], [4.06, 8.12, 21.72], [6.09, 10.15, 21.72], [5.8, 10.19, 24.45], [3.96, 8.08, 24.54], [4.1, 10.36, 28.39], [6.41, 10.1, 27.11], [1.55, 6.29, 50.4], [4.86, 1.66, 49.91], [3.9, 4.7, 49.41], [7.52, 1.63, 49.5], [0.6, 4.67, 49.05], [2.71, 1.67, 49.21], [2.3, 4.69, 48.76], [1.03, 1.68, 48.73], [3.34, 6.19, 48.64], [8.1, 3.13, 48.66], [3.33, 3.21, 48.66], [8.09, 6.26, 48.64], [5.04, 5.64, 48.46], [6.43, 2.61, 48.44], [5.04, 3.74, 48.46], [6.43, 6.78, 48.43], [2.35, 3.75, 47.16], [0.96, 6.8, 47.14], [2.35, 5.64, 47.14], [0.96, 2.6, 47.16], [4.05, 3.2, 47.0], [7.39, 6.24, 46.98], [4.05, 6.19, 46.98], [7.38, 3.15, 46.99], [5.12, 4.69, 46.94], [6.32, 1.65, 46.93], [6.82, 4.69, 46.3], [4.61, 1.65, 46.3], [3.49, 4.69, 46.1], [7.94, 1.66, 46.09], [5.71, 3.17, 45.23], [5.72, 6.22, 45.23], [0.75, 4.69, 45.23], [2.56, 1.63, 45.23], [7.93, 1.66, 44.36], [3.5, 4.68, 44.36], [4.61, 1.66, 44.12], [6.82, 4.69, 44.11], [6.31, 1.65, 43.49], [5.12, 4.7, 43.49], [7.38, 3.14, 43.44], [4.06, 6.18, 43.45], [7.37, 6.25, 43.45], [4.04, 3.2, 43.44], [0.95, 2.6, 43.3], [2.36, 5.63, 43.3], [0.95, 6.8, 43.3], [2.36, 3.75, 43.3], [6.42, 6.79, 41.97], [5.01, 3.75, 41.96], [6.42, 2.59, 41.97], [5.01, 5.64, 41.97], [8.1, 6.24, 41.82], [3.31, 3.2, 41.82], [8.11, 3.14, 41.82], [3.32, 6.19, 41.82], [1.06, 1.65, 41.78], [2.25, 4.7, 41.78], [2.76, 1.64, 41.16], [0.55, 4.7, 41.15], [7.56, 1.64, 40.9], [3.87, 4.71, 40.9], [1.65, 6.22, 40.04], [1.66, 3.17, 40.04], [4.8, 1.65, 40.03], [6.62, 4.68, 40.04], [3.87, 4.71, 39.17], [7.56, 1.64, 39.17], [0.55, 4.7, 38.92], [2.76, 1.64, 38.92], [2.25, 4.7, 38.3], [1.06, 1.65, 38.3], [3.32, 6.19, 38.25], [8.11, 3.14, 38.26], [3.31, 3.2, 38.26], [8.1, 6.24, 38.25], [5.01, 5.64, 38.11], [6.42, 2.59, 38.11], [5.0, 3.75, 38.11], [6.42, 6.79, 38.1], [2.36, 3.75, 36.78], [0.95, 6.8, 36.77], [2.36, 5.64, 36.77], [0.95, 2.6, 36.77], [4.04, 3.2, 36.63], [7.37, 6.25, 36.62], [4.05, 6.18, 36.62], [7.38, 3.14, 36.63], [5.12, 4.7, 36.58], [6.31, 1.65, 36.58], [6.82, 4.69, 35.96], [4.61, 1.66, 35.96], [3.5, 4.68, 35.71], [7.93, 1.66, 35.71], [5.71, 3.17, 34.84], [5.72, 6.22, 34.84], [0.75, 4.69, 34.84], [2.56, 1.63, 34.84], [7.95, 1.66, 33.95], [3.47, 4.69, 33.98], [4.6, 1.65, 33.74], [6.81, 4.7, 33.72], [6.3, 1.66, 33.12], [5.1, 4.7, 33.12], [7.37, 3.15, 33.05], [4.03, 6.18, 33.07], [7.37, 6.25, 33.05], [4.03, 3.19, 33.08], [0.94, 2.59, 32.86], [2.35, 5.64, 32.92], [0.95, 6.81, 32.89], [2.34, 3.75, 32.91], [6.4, 6.79, 31.58], [4.99, 3.75, 31.61], [6.37, 2.62, 31.62], [4.98, 5.65, 31.61], [8.1, 6.26, 31.41], [3.3, 3.23, 31.43], [8.07, 3.14, 31.38], [3.29, 6.19, 31.44], [0.97, 1.64, 31.28], [2.23, 4.72, 31.4], [2.67, 1.64, 31.05], [0.6, 4.72, 30.83], [7.43, 1.65, 30.62], [3.83, 4.69, 30.55], [1.76, 3.23, 29.5], [6.57, 4.8, 30.0], [1.55, 0.2, 50.4], [4.86, 7.74, 49.91], [3.9, 10.79, 49.41], [7.52, 7.72, 49.5], [0.6, 10.76, 49.05], [2.71, 7.76, 49.21], [2.3, 10.78, 48.76], [1.03, 7.77, 48.73], [3.34, 0.1, 48.64], [8.1, 9.22, 48.66], [3.33, 9.3, 48.66], [8.09, 0.17, 48.64], [5.04, 11.73, 48.46], [6.43, 8.7, 48.44], [5.04, 9.83, 48.46], [6.43, 0.69, 48.43], [2.35, 9.84, 47.16], [0.96, 0.71, 47.14], [2.35, 11.73, 47.14], [0.96, 8.69, 47.16], [4.05, 9.29, 47.0], [7.39, 0.15, 46.98], [4.05, 0.1, 46.98], [7.38, 9.24, 46.99], [5.12, 10.78, 46.94], [6.32, 7.74, 46.93], [6.82, 10.78, 46.3], [4.61, 7.74, 46.3], [3.49, 10.78, 46.1], [7.94, 7.74, 46.09], [5.71, 9.26, 45.23], [5.72, 0.13, 45.23], [0.75, 10.78, 45.23], [2.56, 7.72, 45.23], [7.93, 7.75, 44.36], [3.5, 10.77, 44.36], [4.61, 7.75, 44.12], [6.82, 10.77, 44.11], [6.31, 7.74, 43.49], [5.12, 10.78, 43.49], [7.38, 9.23, 43.44], [4.06, 0.09, 43.45], [7.37, 0.16, 43.45], [4.04, 9.29, 43.44], [0.95, 8.69, 43.3], [2.36, 11.72, 43.3], [0.95, 0.71, 43.3], [2.36, 9.84, 43.3], [6.42, 0.7, 41.97], [5.01, 9.84, 41.96], [6.42, 8.68, 41.97], [5.01, 11.73, 41.97], [8.1, 0.16, 41.82], [3.31, 9.29, 41.82], [8.11, 9.23, 41.82], [3.32, 0.1, 41.82], [1.06, 7.74, 41.78], [2.25, 10.78, 41.78], [2.76, 7.73, 41.16], [0.55, 10.79, 41.15], [7.56, 7.73, 40.9], [3.87, 10.79, 40.9], [1.65, 0.13, 40.04], [1.66, 9.26, 40.04], [4.8, 7.74, 40.03], [6.62, 10.76, 40.04], [3.87, 10.79, 39.17], [7.56, 7.73, 39.17], [0.55, 10.79, 38.92], [2.76, 7.73, 38.92], [2.25, 10.78, 38.3], [1.06, 7.74, 38.3], [3.32, 0.1, 38.25], [8.11, 9.23, 38.26], [3.31, 9.29, 38.26], [8.1, 0.16, 38.25], [5.01, 11.73, 38.11], [6.42, 8.68, 38.11], [5.0, 9.84, 38.11], [6.42, 0.71, 38.1], [2.36, 9.84, 36.78], [0.95, 0.71, 36.77], [2.36, 11.72, 36.77], [0.95, 8.68, 36.77], [4.04, 9.29, 36.63], [7.37, 0.16, 36.62], [4.05, 0.1, 36.62], [7.38, 9.23, 36.63], [5.12, 10.78, 36.58], [6.31, 7.74, 36.58], [6.82, 10.77, 35.96], [4.61, 7.75, 35.96], [3.5, 10.77, 35.71], [7.93, 7.75, 35.71], [5.71, 9.26, 34.84], [5.72, 0.13, 34.84], [0.75, 10.78, 34.84], [2.56, 7.72, 34.84], [7.95, 7.75, 33.96], [3.46, 10.78, 33.98], [4.6, 7.74, 33.73], [6.81, 10.78, 33.73], [6.3, 7.74, 33.1], [5.09, 10.78, 33.15], [7.38, 9.23, 33.06], [4.03, 0.09, 33.08], [7.37, 0.16, 33.06], [4.04, 9.29, 33.07], [0.96, 8.68, 32.88], [2.33, 11.72, 32.89], [0.94, 0.71, 32.86], [2.35, 9.83, 32.88], [6.37, 0.68, 31.63], [5.0, 9.84, 31.64], [6.4, 8.69, 31.6], [5.0, 11.72, 31.65], [8.07, 0.15, 31.39], [3.32, 9.29, 31.41], [8.1, 9.22, 31.42], [3.3, 0.08, 31.44], [1.03, 7.73, 31.31], [2.24, 10.78, 31.32], [2.74, 7.72, 30.89], [0.58, 10.79, 30.82], [7.53, 7.75, 30.53], [3.9, 10.79, 30.55], [1.44, 9.14, 29.37], [6.52, 10.49, 29.88]], "largest_force_eV_per_A": 0.057}, "notes_on_the_results": {"warnings": ["The slab of MgB₇ carries a field, by which its levels are put 0.39 eV higher at the interface than in its middle. The values are less sure for that.", "Alone, the slab of MgB₇ has states deep in its gap, as a face that isn't fully reconstructed does. Its bare levels, the dipole and the work may therefore be far from a real surface's, and so may the line-up where the crystals hardly bond.", "The joined cell has next to no gap in r²SCAN, so the offsets depend on how the states there are filled.", "The joined cell has rearranged, moving an atom of Ag in AgBr by 2.4 Å, and another search could end elsewhere.", "The crystals have begun to react or mix, and the values include that. These atoms have lost at least half of their shortest bonds to their own crystal, and are bonded to the other: 2 Ag of AgBr (from Br to B) and 1 Br of AgBr (from Ag to B).", "Alone, the slab of MgB₇ has rearranged, moving an atom of Mg by 1.7 Å. Its bare levels are that slab's, and the work is measured against it."]}, "run_times": ["structure search with the learned potential PET-MAD and D3 (352 atoms): 1,352 s on 16 vCPUs (AMD EPYC).", "r²SCAN+rVV10 potentials and edges of a bulk crystal in our DFT code, 2 runs (2 to 32 atoms): 5 to 11 s each on 16 vCPUs (AMD EPYC, Intel Xeon).", "HSE06 band edges of a bulk crystal in our DFT code, 2 runs (2 to 32 atoms): 5 to 22 s each on 16 vCPUs (AMD EPYC, Intel Xeon).", "r²SCAN+rVV10 relaxation of a slab in our DFT code, 3 runs (96 to 352 atoms): 158 to 1,229 s each on 16 vCPUs (Intel Xeon).", "r²SCAN+rVV10 single point of a slab in our DFT code, 3 runs (96 to 352 atoms): 129 to 1,602 s each on 16 vCPUs (Intel Xeon)."]}